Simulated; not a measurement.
{"property": "binding of a point defect to a dislocation", "host": "Pt", "host_structure": "fcc", "dislocation": "1/2⟨110⟩ 60° dislocation", "burgers_vector": "1/2⟨110⟩, 2.77 Å long", "line": "⟨110⟩", "glide_plane": "{111}", "defect": "Mo in place of Pt", "series": ["Substitutes for Pt, and its vacancy, at the 1/2⟨110⟩ 60° dislocation in Pt, by defect", "Mo in place of Pt at the dislocations of Pt, by dislocation", "Substitutional Mo at the 1/2⟨110⟩ 60° dislocation in fcc elements, by host"], "definition": "The defect's energy in the perfect crystal less that at its best place found at the core, each over the same cell without it, so that a positive value means attraction. The defect is defined by the atoms added and removed, and may take any shape.", "cell": "A periodic cell of 630 atoms, 8.3 Å long along the line, has two straight dislocations of opposite sign. Each lies 22 Å from the nearest other, and the cell was strained to cancel its mean normal stresses across the line, which leaves shear stresses of up to 0.9 GPa. Like dislocations repeat every 42 Å on a glide plane, which makes a split or spread core narrower than a lone one. One dislocation takes the defect.", "method": "Plane-wave PAW DFT in our DFT code, at 0 K, with no vibrations or spin–orbit coupling. Every run has a cutoff of 330 eV (the middle of its fade, and below the program's default for many elements), with our DFT code's larger frozen core for Pt, and Gaussian smearing of 0.25 eV. PBEsol relaxed the structures, at its own lattice. The values in r²SCAN and RPBE are single points on those, scaled to each one's own volume. Each supercell's energy follows our DFT code's search for lower electronic states, magnetic ones included. The reference is a perfect supercell of 243 atoms with the same length along the line. Forces are under 0.02 eV/Å, with the atoms over 11 Å across the line from the defect held, on a 1×1×2 k-mesh that is shifted by a quarter step. Half-shifted meshes of 2×2×8 and 3×3×8 in the two cells, run from the same moments with no new search, change PBEsol's binding by -0.03 eV, which is added to each method's value. They also decide between places within 0.08 eV.", "search": "At the core the learned potential PET-MAD made 37 relaxations, from unlike sites and from random leaps. DFT relaxed 6 structures: the lowest of those and some sites picked for their strain or bonding. The perfect crystal was searched likewise, with 1 in DFT.", "known_errors": "This kind of calculation narrowly missed its check against measurements. r²SCAN gave 9 of 13 bindings within a factor of 1.5 (median error 18%), while H in Al, N in Fe, O in Ta and Ag in Al were 36 to 70% too weak. Differences between like cases had 13 of 16 signs right, but a median error of 53%, where 50% was allowed. That covers only the hosts Al, Fe, Ni, Cu, Ag, Ta and W. In a test with embedded-atom potentials, this cell bound a vacancy 15% more strongly in Al and 26% more strongly in Cu than a cell over twice as wide. In 5 DFT repeats, a line at least half as long again changed the binding by 0.015 eV (3%) on average. In 11 random cases, a search twice as wide and from another seed changed none by over 0.03 eV (3%). On nine bindings in Al, Cu, Mo and W, eight of them in smaller cells, r²SCAN in VASP differed by 0.012 eV (2%) on average, and by at most 0.035 eV (9%). On 27 in Al, Nb and Ta it differed by 0.029 eV (4%) on average, and most for Fe, whose moments differed too: by 0.12 eV (14%) in Ta, and by 0.23 eV in Nb, where our DFT code found no binding. In 58 tests of r²SCAN, PBEsol and RPBE on small cells, these settings gave forces within 0.5% of those at 600 eV with the default cores.", "doubts": ["Some of these results are doubtful; see the notes after them."], "binding_energy_eV": {"PBEsol": -0.02, "r²SCAN": -0.04, "RPBE": -0.04}, "agreement": "At least one is within 0.03 eV of zero, so the sign is unsure. They span 0.02 eV, or 60% of their mean size.", "by_place": {"about": "PBEsol's binding at each unlike place that it relaxed, on the relaxations' mesh, plus the finer meshes' change of the best place's binding. So the other rows can be 0.1 eV off.", "columns": ["x from the core's middle (Å)", "y", "the clean site's volume (% over the crystal's)", "nearest atoms", "binding (eV)"], "rows": [[-2.6, 4.1, 2.7, "12 Pt at 2.66–2.89 Å", -0.02], [-7.7, -11.7, -0.2, "12 Pt at 2.71–2.76 Å", -0.04, "between the dislocations"], [1.8, -5.0, -1.1, "12 Pt at 2.68–2.76 Å", -0.05], [0.9, 2.0, 7.7, "12 Pt at 2.65–2.96 Å", -0.15], [-2.0, -0.4, -1.8, "11 Pt at 2.59–2.77 Å", -0.27], [2.6, -0.4, -0.4, "11 Pt at 2.60–2.82 Å", -0.33]]}, "structures_in_PBEsol": {"about": "Of the main states. Atoms are given in Å from the guest, with z along the line, and at the core y normal to {111}. The crystal's nearest neighbours are 2.77 Å apart. A Löwdin charge depends on its basis, and suits only a comparison of the two places.", "clean_core": {"atoms_unlike_the_crystal's_by_common_neighbour_analysis_in_2.77_ang_of_line": {"hcp": 4, "other": 3}}, "at_the_core": {"ang_from_the_core's_middle": 4.8, "side": "away from the extra half-plane (stretched)", "clean_site's_Voronoi_volume_percent_over_the_crystal's": 2.7, "nearest_atoms": "12 Pt at 2.66–2.89 Å", "ang_off_its_site": 0.05, "host_atoms_that_moved_over_0.3_bonds": 0, "Lowdin_charge_e": 0.25, "moment_added_to_the_cell_muB": 0.0, "atoms": ["Mo 0.00 0.00 0.00", "Pt 0.90 -2.15 1.29", "Pt 0.02 0.02 2.71", "Pt -0.78 2.24 -1.31", "Pt -1.69 -2.13 -0.04", "Pt 0.86 -2.14 -1.45", "Pt 1.63 2.20 0.12", "Pt 0.02 0.04 -2.75", "Pt -0.79 2.24 1.42", "Pt -2.41 0.09 -1.37", "Pt -2.44 0.08 1.37", "Pt 2.48 0.03 -1.31", "Pt 2.51 0.03 1.43", "Pt 1.70 2.24 -2.65", "Pt -1.76 -2.15 2.74", "Pt -1.76 -2.15 -2.82", "Pt -3.29 2.33 0.06", "Pt 1.68 2.23 2.91", "Pt 3.55 -2.12 -0.05"]}, "in_the_perfect_crystal": {"nearest_atoms": "12 Pt at 2.73 Å", "ang_off_its_site": 0.0, "host_atoms_that_moved_over_0.3_bonds": 0, "Lowdin_charge_e": 0.22, "moment_added_to_the_cell_muB": 0.0, "atoms": ["Mo 0.00 0.00 0.00", "Pt 1.58 2.23 0.00", "Pt -1.58 -2.23 0.00", "Pt 2.36 0.00 -1.37", "Pt -2.36 0.00 1.37", "Pt -0.79 2.23 -1.37", "Pt -0.79 2.23 1.37", "Pt -2.36 0.00 -1.37", "Pt 0.79 -2.23 1.37", "Pt 2.36 0.00 1.37", "Pt 0.79 -2.23 -1.37", "Pt 0.00 0.00 2.73", "Pt 0.00 0.00 -2.73", "Pt -3.21 2.27 0.00", "Pt 3.21 -2.27 0.00", "Pt 1.61 2.27 -2.78", "Pt -1.61 -2.27 2.78", "Pt 1.61 2.27 2.78", "Pt -1.61 -2.27 -2.78"]}}, "notes_on_the_results": {"doubts": ["The defect is hardly bound or is repelled, so the value is only that of the best place tried, 5 Å from the core's middle, and would tend to zero farther out."]}, "run_times": ["PBEsol relaxation of the host alone in the dipole's cell, with a search for lower electronic states, in our DFT code (630 atoms): 167 s on one H200.", "a search of a defect's sites and shapes, with the learned potential PET-MAD, 2 runs (243 to 630 atoms): 99 to 258 s each on 16 vCPUs (AMD EPYC, Intel Xeon).", "PBEsol relaxation of the defect in the dipole's cell, with a search for lower electronic states, in our DFT code, 6 runs (630 atoms): 156 to 178 s each on one H100.", "PBEsol single point of the host alone in the dipole's cell, on a finer mesh, in our DFT code (630 atoms): 90 s on one H200.", "PBEsol single point of the defect in the dipole's cell, on a finer mesh, in our DFT code, 2 runs (630 atoms): 167 to 169 s each on one H100.", "r²SCAN single point of the defect in the dipole's cell, with a search for lower electronic states, in our DFT code (630 atoms): 275 s on one H100.", "r²SCAN single point of the host alone in the dipole's cell, with a search for lower electronic states, in our DFT code (630 atoms): 267 s on one H100.", "RPBE single point of the defect in the dipole's cell, with a search for lower electronic states, in our DFT code (630 atoms): 146 s on one H100.", "RPBE single point of the host alone in the dipole's cell, with a search for lower electronic states, in our DFT code (630 atoms): 136 s on one H100.", "PBEsol relaxation of the host alone in the perfect supercell, with a search for lower electronic states, in our DFT code (243 atoms): 576 s on 16 vCPUs (AMD EPYC).", "PBEsol relaxation of the defect in the perfect supercell, with a search for lower electronic states, in our DFT code (243 atoms): 27 s on one H100.", "PBEsol single point of the host alone in the perfect supercell, on a finer mesh, in our DFT code (243 atoms): 25 s on one H200.", "PBEsol single point of the defect in the perfect supercell, on a finer mesh, in our DFT code (243 atoms): 28 s on one H100.", "r²SCAN single point of the defect in the perfect supercell, with a search for lower electronic states, in our DFT code (243 atoms): 41 s on one H100.", "r²SCAN single point of the host alone in the perfect supercell, with a search for lower electronic states, in our DFT code (243 atoms): 1,167 s on 16 vCPUs (AMD EPYC).", "RPBE single point of the defect in the perfect supercell, with a search for lower electronic states, in our DFT code (243 atoms): 24 s on one H100.", "RPBE single point of the host alone in the perfect supercell, with a search for lower electronic states, in our DFT code (243 atoms): 668 s on 16 vCPUs (AMD EPYC)."]}